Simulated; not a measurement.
{"film": "amorphous InGaZnO₄ (cooled at 270 K/ps)", "defect": "two H in an oxygen vacancy", "series": "Pairs of H in oxygen vacancies in amorphous InGaZnO₄ (cooled at 270 K/ps), from site to site", "method": "Plane-wave PAW DFT in our DFT code, at the one k-point (¼, ¼, ¼) and at the film's own fixed lattice. r²SCAN found the structures, with the middle of a smooth cutoff at 330 eV in the searches and then at 540 eV. HSE06, DD-PBE0 and HISS are single points at those structures, at 510 eV. DD-PBE0 has 1/ε∞ = 0.279 of exact exchange, by the film's calculated ε∞, and HISS is a double range-separated hybrid. An even number of electrons was relaxed without spin, and then tested for a lower magnetic state in r²SCAN, but in the hybrids only at saddles with a narrow gap. \"HSE06, relaxed\" is no single point, but has each structure converged again in HSE06. At each charge DFT relaxed starting structures about the site, and for a full shell that stayed there a learned potential proposed more. The lowest form at the site was taken, which needn't be the lowest in the cell. Where hops were searched, it then settled, step by step, into any lower minimum that it reaches with its electrons kept, either over less than 0.2 eV or, if that minimum is no hop away, by a way no higher than its lowest hop. Values are for the settled form unless they say otherwise. At charge 0 only forms with both H on metals were searched, and others may lie lower. At +2, which was searched less widely, the pair is H₂, or one H on metal with a hydroxyl near it. A hop moves an O or H by over 1.5 Å to another site, or changes what an H is bonded to. It keeps any trapped electrons at every minimum and saddle on its way, and in r²SCAN has a barrier back of at least 0.15 eV. Its barrier is r²SCAN's highest saddle over the start, with no zero-point energy or correction for images. Where it has several, those within 0.1 eV of that one were tested too, and some lower ones, as where its prefactor is large. Its rate adds the waiting time over any of them that lengthens the wait by a quarter or more in some method. An untested one may still be the slowest. A rate is along that one way, and counts no time in any minimum but the start. A hop's end may fall further. A single hop may be undone, so these aren't the activation energies of diffusion. Climbing-image nudged elastic bands (NEBs) ran towards the likeliest neighbouring minima. A saddle was sought at each hump, and any that converged was relaxed down both sides, until saddles, or NEBs with no hump, joined the two ends, or a few rounds had run. The lowest hops found are given, with each sort of end in turn. Rates are from harmonic transition-state theory with quantum modes and no thermal expansion, times Skodje and Truhlar's tunnelling factor for a parabolic barrier. A prefactor is one saddle's rate divided by exp(−barrier/kT), so it includes the zero-point energy, which the barrier leaves out. Every method's rate has r²SCAN's prefactor, in which any other mode within 15 cm⁻¹ of zero counts as 15. The modes are the whole cell's, at the lower cutoff. Structures and charges are r²SCAN's. In, Ga and Zn count as bonded to O within 2.65, 2.35 and 2.5 Å, and to H within 2.45, 2.2 and 2.25. A bond to O is broken or made if it passes that by 0.15 Å on both sides. Coordinates are in Å from the O, the vacant site, the H or the middle of two H.", "film's_making": "The film is modelled by 8 cubic, periodic and stoichiometric cells of 168 atoms, with no surface and no hydrogen of their own. A learned potential cooled each from a melt, at 270 K/ps from 1,900 to 700 K, at no pressure. r²SCAN relaxed the cells to zero pressure, though a cube keeps a shear stress of about 1 GPa, and aged them: it put a vacancy (neutral, and +2) or a proton at each O, or a hydride beside each metal atom, relaxed, undid that and relaxed again, and kept any form that was over 0.04 eV lower with no O–O or metal–metal bond. A wider search can still find lower ones. A sputtered or ALD film isn't made so, and its structure may differ.", "known_errors": "At 34 sites r²SCAN's search was repeated with twice the effort and another seed. Of their 50 lowest barriers, 37 stayed within 0.05 eV. The rest moved by a median of 24%, and three several-fold, mostly as the defect began in another form. At the full cutoff and with opposite finite differences, 12 hops' r²SCAN prefactors moved by 0.08 of a decade (root mean square; 20%), but the harmonic approximation itself wasn't tested. Converged again in cells eight times as large, in r²SCAN at the lower cutoff, 61 barriers moved by 0.10 eV (root mean square; 12% of their mean), and most where the defect rearranges the film widely. Nine more had saddles whose filled level lay over r²SCAN's conduction edge or within 0.3 eV of it, and at least four of those ionised. Even with their electrons kept at the defect, the nine fell by 25% on average (17% in HSE06 at those structures), and two by over 75%. At the same structures, 31 r²SCAN barriers differed in VASP by 0.05 eV (root mean square; 6%). Against the RPA at the same structures, 36 barriers of defects with H were on average 12% lower in r²SCAN, and 7 to 8% in HSE06 and DD-PBE0, while HISS's scattered by 12%. For 24 of bare vacancies, the root mean square difference was 5% in HSE06 and DD-PBE0, 10% in r²SCAN and 14% in HISS.", "lab_check": "We found no measured barrier or rate that is known to be this defect's, so these values are unchecked. Models of films' anneals and transistors' drift that were built on like calculations have missed their tests against measurements.", "cell": {"atoms": "In24 Ga24 Zn24 O96", "side_Å": 12.91, "film's_density_g/cm³": 5.75}, "site": "cell 5, site 122 (Ga2Zn), an O that was chosen at random, apart from its cell's others, but its defect then led to a lower form of the cell, in which it needn't be a typical one", "charges": [{"charge": "0", "start": {"vacant_O_site_in_the_perfect_film": {"its_metals_(and_how_many_O_each_has)": "Ga at 1.84 Å (4 O), Ga at 1.95 Å (5 O), Zn at 1.99 Å (4 O)", "Bader_charge_e": -1.34, "electron's_potential_energy_over_the_mean_at_O_eV": -0.13}, "hydrogen_is": "two H on metals", "hydrogen": [{"nearest_O_Å": 2.625, "its_metals": "Ga at 1.61 Å (3 O), Zn at 2.02 Å (3 O)", "other_H_Å": 2.643, "Bader_charge_e": -0.45}, {"nearest_O_Å": 2.714, "its_metals": "Ga at 1.63 Å (3 O), Zn at 1.88 Å (3 O)", "other_H_Å": 2.643, "Bader_charge_e": -0.45}]}, "search": "61 relaxations at neighbouring places, 27 NEBs and 40 saddles", "ionising": "It can give electrons to the conduction band, as it becomes one H on metal and a hydroxyl. In r²SCAN the lowest such way found has its top 1.56 eV over the start. That is only an upper bound, and has no rate, since the band lies well over its true edge at this k-point.", "hops": [{"hop": "H moves among the metals", "saddles_on_the_way": 4, "H_moves_Å": [2.7, 0.23], "film's_change": {"furthest_move": "O by 1.57 Å", "move_over_0.5_Å": "4 O and 1 Zn", "bonds_broken": "1 In–O and 1 Zn–O", "bonds_made": "1 In–O and 2 Ga–O"}, "saddle": {"its_unstable_mode_moves_most": "H", "hydrogen": [{"nearest_O_Å": 2.731, "its_metals": "Zn at 1.65 Å (3 O)", "other_H_Å": 2.971, "Bader_charge_e": -0.46}, {"nearest_O_Å": 2.659, "its_metals": "Ga at 1.60 Å (3 O), Zn at 1.93 Å (3 O)", "other_H_Å": 2.971, "Bader_charge_e": -0.44}], "atoms_within_3.5_Å_of_the_moving_H_xyz": "H 0.00 0.00 0.00; Zn -0.22 0.51 -1.55; Ga 2.28 0.44 1.21; In -2.26 -0.36 1.30; Zn -0.03 2.57 0.65; O -0.76 -1.49 -2.16; O -1.63 1.64 1.47; O 0.17 2.45 -1.31; O 1.10 1.62 2.05; O -0.79 -0.65 2.78; H 1.31 0.11 -2.67; O 2.83 1.06 -0.62; Zn -0.94 -2.87 -0.77; O -2.66 -1.84 -0.08; Zn 2.05 -2.57 0.06; O 2.64 -1.30 1.52; O 0.37 -3.27 0.54; Ga 2.76 -0.16 -2.07", "imaginary_wavenumber_cm⁻¹": 166}, "end": {"hydrogen_is": "two H on metals", "hydrogen": [{"nearest_O_Å": 2.459, "its_metals": "Zn at 1.76 Å (3 O), In at 1.91 Å (4 O), In at 2.30 Å (5 O)", "other_H_Å": 3.632, "Bader_charge_e": -0.46}, {"nearest_O_Å": 2.582, "its_metals": "Ga at 1.58 Å (3 O), Zn at 2.05 Å (3 O)", "other_H_Å": 3.632, "Bader_charge_e": -0.42}]}, "end_over_the_start_eV": {"r²SCAN": 0.59, "HSE06": 0.54, "DD-PBE0": 0.53, "HISS": 0.53, "HSE06, relaxed": 0.53}, "barrier_eV": {"r²SCAN": 0.76, "HSE06": 0.74, "DD-PBE0": 0.75, "HISS": 0.8, "HSE06, relaxed": 0.73}, "barrier's_range_across_methods": {"eV": 0.06, "percent_of_their_mean": 8}, "repeats": [{"method": "Exact exchange with RPA correlation in our DFT code, on r²SCAN's orbitals, with a screening cutoff of 200 eV and at the same k-point and structures. The program warns of so coarse a mesh, but in one InGaZnO₄ cell a 2×2×2 one moved a level and two barriers by under 0.01 eV (about 1% of a barrier).", "barrier_eV": 0.79}], "zero-point_change_eV": -0.01, "other_saddles_that_slow_it": [{"over_r²SCAN's_highest_eV": {"r²SCAN": -0.07, "HSE06": -0.05, "DD-PBE0": -0.03, "HISS": 0.0}, "imaginary_wavenumber_cm⁻¹": 90, "zero-point_change_eV": 0.01, "prefactor_THz": {"100 °C": 1.7, "250 °C": 1.8, "400 °C": 1.9}}], "rates": {"100 °C": {"prefactor_THz": 0.81, "log10_of_the_rate_per_second": {"r²SCAN": 1.7, "HSE06": 1.8, "DD-PBE0": 1.7, "HISS": 1.0, "HSE06, relaxed": 2.0}, "range_in_decades": 1.0, "H's_rate_over_D's": 1.3}, "250 °C": {"prefactor_THz": 0.71, "log10_of_the_rate_per_second": {"r²SCAN": 4.5, "HSE06": 4.6, "DD-PBE0": 4.6, "HISS": 4.0, "HSE06, relaxed": 4.7}, "range_in_decades": 0.7, "H's_rate_over_D's": 1.2}, "400 °C": {"prefactor_THz": 0.67, "log10_of_the_rate_per_second": {"r²SCAN": 6.1, "HSE06": 6.2, "DD-PBE0": 6.1, "HISS": 5.7, "HSE06, relaxed": 6.3}, "range_in_decades": 0.6, "H's_rate_over_D's": 1.2}}, "notes": ["Its rates, and H's over D's (in r²SCAN), count the other saddle given too, while the barrier and the prefactor beside them are those of r²SCAN's highest alone. A height over it is from single points at both saddles, as the search left them, with spin tested only at a narrow gap. Relaxed HSE06 takes HSE06's."]}, {"hop": "from two H on metals to one H on metal and a hydroxyl", "saddles_on_the_way": 2, "H_moves_Å": [0.25, 1.24], "film's_change": {"furthest_move": "In by 1.15 Å", "move_over_0.5_Å": "1 In and 3 O", "bonds_broken": "1 In–O, 1 Ga–O and 2 Zn–O", "bonds_made": "1 In–O and 3 Ga–O"}, "saddle": {"its_unstable_mode_moves_most": "H", "hydrogen": [{"nearest_O_Å": 2.568, "its_metals": "Ga at 1.68 Å (4 O), Zn at 1.75 Å (2 O)", "other_H_Å": 2.98, "Bader_charge_e": -0.47}, {"nearest_O_Å": 1.316, "next_O_Å": 2.6, "between_those_O_Å": 3.14, "nearest_O's_metals": "Ga at 1.86 Å (4 O), In at 2.06 Å (4 O)", "its_metals": "Ga at 1.84 Å (3 O), Zn at 2.04 Å (2 O)", "other_H_Å": 2.98, "Bader_charge_e": 0.05}], "atoms_within_3.5_Å_of_the_moving_H_xyz": "H 0.00 0.00 0.00; O -0.52 -1.03 -0.63; Ga 1.61 0.68 0.57; Zn -0.89 1.11 1.46; Ga -1.69 0.00 -1.64; In 1.22 -2.13 -0.56; O 2.08 -1.09 1.12; H -0.07 0.59 2.92; O -0.96 1.38 -2.51; O -2.39 -0.09 1.94; O 2.89 1.00 -0.84; O -2.89 1.14 -0.77; O 1.98 1.88 1.95; O -0.80 3.05 1.44", "imaginary_wavenumber_cm⁻¹": 1185}, "end": {"hydrogen_is": "one H on metal and a hydroxyl", "hydrogen": [{"nearest_O_Å": 2.562, "its_metals": "Ga at 1.66 Å (4 O), Zn at 1.78 Å (2 O)", "other_H_Å": 3.203, "Bader_charge_e": -0.47}, {"nearest_O_Å": 1.011, "next_O_Å": 2.69, "between_those_O_Å": 3.21, "nearest_O's_metals": "Ga at 1.92 Å (4 O), In at 2.14 Å (4 O)", "other_H_Å": 3.203, "Bader_charge_e": 0.47}], "trapped_electrons": {"of_the_highest_filled_level": "Ga with 3 O has 21% (and gains 0.78 e), Zn with 2 O has 12% (and gains 0.37 e)", "closest_of_those_metals": "Ga–Zn at 2.56 Å, against 3.22 in the perfect film"}}, "end_over_the_start_eV": {"r²SCAN": 1.29, "HSE06": 1.29, "DD-PBE0": 1.34, "HISS": 1.58, "HSE06, relaxed": 1.29}, "barrier_eV": {"r²SCAN": 1.51, "HSE06": 1.56, "DD-PBE0": 1.62, "HISS": 1.86, "HSE06, relaxed": 1.56}, "barrier's_range_across_methods": {"eV": 0.35, "percent_of_their_mean": 21}, "zero-point_change_eV": -0.08, "rates": {"100 °C": {"prefactor_THz": 170.0, "log10_of_the_rate_per_second": {"r²SCAN": -6.2, "HSE06": -6.9, "DD-PBE0": -7.6, "HISS": -10.8, "HSE06, relaxed": -6.9}, "range_in_decades": 4.7, "H's_rate_over_D's": 2.7}, "250 °C": {"prefactor_THz": 73.0, "log10_of_the_rate_per_second": {"r²SCAN": -0.7, "HSE06": -1.2, "DD-PBE0": -1.7, "HISS": -4.0, "HSE06, relaxed": -1.2}, "range_in_decades": 3.3, "H's_rate_over_D's": 2.0}, "400 °C": {"prefactor_THz": 51.0, "log10_of_the_rate_per_second": {"r²SCAN": 2.4, "HSE06": 2.0, "DD-PBE0": 1.6, "HISS": -0.2, "HSE06, relaxed": 2.0}, "range_in_decades": 2.6, "H's_rate_over_D's": 1.7}}}, {"hop": "from two H on metals to H₂", "saddles_on_the_way": 2, "H_moves_Å": [1.27, 2.94], "film's_change": {"furthest_move": "In by 1.14 Å", "move_over_0.5_Å": "1 In and 1 O", "bonds_broken": "1 In–O and 1 Ga–O", "bonds_made": "1 In–O and 3 Ga–O"}, "saddle": {"its_unstable_mode_moves_most": "H", "hydrogen": [{"nearest_O_Å": 2.538, "its_metals": "Ga at 1.74 Å (4 O)", "other_H_Å": 1.114, "Bader_charge_e": -0.31}, {"nearest_O_Å": 2.389, "its_metals": "Zn at 1.74 Å (3 O), Ga at 1.83 Å (3 O)", "other_H_Å": 1.114, "Bader_charge_e": -0.17}], "atoms_within_3.5_Å_of_the_moving_H_xyz": "H 0.00 0.00 0.00; H -0.05 0.02 1.11; Zn -1.35 0.84 -0.69; Ga 1.47 0.19 -1.07; O 1.90 1.42 0.27; Ga 1.18 0.65 2.16; O 1.94 -1.57 -0.55; O -2.51 -0.57 0.26; Zn 0.96 -2.33 1.25; O -0.91 2.65 -0.26; O 1.83 -1.05 2.44; O -0.70 -1.97 -2.80; Zn -1.09 2.86 1.69", "imaginary_wavenumber_cm⁻¹": 970}, "end": {"hydrogen_is": "H₂", "hydrogen": [{"nearest_O_Å": 2.098, "other_H_Å": 0.755, "Bader_charge_e": 0.09}, {"nearest_O_Å": 2.303, "other_H_Å": 0.755, "Bader_charge_e": -0.11}], "trapped_electrons": {"of_the_highest_filled_level": "Ga with 3 O has 24% (and gains 0.79 e), Zn with 3 O has 17% (and gains 0.37 e)", "closest_of_those_metals": "Ga–Zn at 2.53 Å, against 3.22 in the perfect film"}}, "end_over_the_start_eV": {"r²SCAN": 0.72, "HSE06": 0.76, "DD-PBE0": 0.8, "HISS": 1.0, "HSE06, relaxed": 0.76}, "barrier_eV": {"r²SCAN": 1.85, "HSE06": 1.97, "DD-PBE0": 2.04, "HISS": 2.29, "HSE06, relaxed": 1.97}, "barrier's_range_across_methods": {"eV": 0.44, "percent_of_their_mean": 22}, "zero-point_change_eV": -0.07, "rates": {"100 °C": {"prefactor_THz": 91.0, "log10_of_the_rate_per_second": {"r²SCAN": -11.1, "HSE06": -12.7, "DD-PBE0": -13.6, "HISS": -17.0, "HSE06, relaxed": -12.7}, "range_in_decades": 6.0, "H's_rate_over_D's": 2.5}, "250 °C": {"prefactor_THz": 42.0, "log10_of_the_rate_per_second": {"r²SCAN": -4.2, "HSE06": -5.4, "DD-PBE0": -6.0, "HISS": -8.5, "HSE06, relaxed": -5.4}, "range_in_decades": 4.2, "H's_rate_over_D's": 1.9}, "400 °C": {"prefactor_THz": 30.0, "log10_of_the_rate_per_second": {"r²SCAN": -0.4, "HSE06": -1.3, "DD-PBE0": -1.8, "HISS": -3.7, "HSE06, relaxed": -1.3}, "range_in_decades": 3.3, "H's_rate_over_D's": 1.7}}}]}], "note_on_the_runs": "A run of rough relaxations has up to four, with the time of all and the steps of the longest.", "run_times": ["rough r²SCAN relaxations of a search, in our DFT code, 16 runs (169 atoms): 301 to 730 s each on 8 vCPUs (AMD EPYC, Intel Xeon).", "rough r²SCAN bands, with their saddles and descents, in our DFT code, 27 runs (169 atoms): 327 to 2,573 s each on 8 vCPUs (AMD EPYC, Intel Xeon).", "r²SCAN saddle search and single point, in our DFT code, 4 runs (169 atoms): 275 to 489 s each on 8 vCPUs (AMD EPYC, Intel Xeon).", "single points in HSE06, DD-PBE0, HISS, with the search for lower states, in our DFT code (169 atoms): 38 s on one H100.", "HSE06 saddle search and single point, in our DFT code, 3 runs (169 atoms): 34 to 36 s each on one H200.", "r²SCAN relaxation and single point, in our DFT code, 3 runs (169 atoms): 219 to 332 s each on 8 vCPUs (AMD EPYC).", "single points in HSE06, DD-PBE0, HISS, with the search for lower states, in our DFT code, 5 runs (169 atoms): 37 to 68 s each on one H200.", "HSE06 relaxation and single point, in our DFT code, 3 runs (169 atoms): 21 to 23 s each on one H200.", "the whole cell's rough r²SCAN force constants, by finite differences, in our DFT code, 4 runs (169 atoms): 170 to 227 s each on one H200.", "single point with r²SCAN, then the RPA, in our DFT code, 2 runs (169 atoms): 85 to 89 s each on one H200.", "the whole cell's rough r²SCAN force constants, by finite differences, in our DFT code, 2 runs (169 atoms): 181 to 182 s each on one H100.", "single points in r²SCAN, HSE06, DD-PBE0, HISS, with the search for lower states, in our DFT code, 3 runs (169 atoms): 40 to 44 s each on one H100."]}